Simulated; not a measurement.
{"material": "amorphous Si₁₆Ge₁₃Se₇₁", "family": "chalcogenide glasses", "design": {"Ge": 13, "As": 0, "Sb": 0, "Si": 16, "Ga": 0, "chalcogens": {"Se": 100}}, "nominal_atomic_percent": {"Si": 16, "Ge": 13, "Se": 71.0}, "method": "One small cell of this glass, which a learned potential quenched from the melt. r²SCAN-D3 in the DFT code relaxed the atoms without spin, in a cell whose volume the potential had set, and HSE06 was run on the result. A gap lies between a cell's highest filled and lowest empty levels at Γ. The gap without tail states leaves about four orbitals per hundred atoms out of each band. The formation energy is from the elements' crystals, with no correction. The quench is many orders of magnitude faster than any real melt's, and the glass has no hydrogen or pores, so a deposited film may be denser or lighter. This composition may crystallise or unmix when it is really melted. In tests r²SCAN-D3 lowered the potential's resting cells by 20 to 75 meV/atom, so the potential's structures are approximate.", "check_against_measurements": "None of these values has been checked against measurements.", "atoms_in_the_cell": {"Ge": 10, "Se": 57, "Si": 13}, "shows_crystalline_order": false, "formation_energy_ev_per_atom": -0.264, "r2scan_gap_ev": 0.736, "r2scan_gap_without_tail_states_ev": 1.912, "hse06_gap_ev": 1.089, "hse06_gap_without_tail_states_ev": 2.508, "relaxation": {"converged": true, "steps": 23, "energy_change_ev": -2.725, "largest_force_left_ev_per_angstrom": 0.055}, "structure_from_the_learned_potential": {"cubic_cell_side_angstrom": 13.966, "positions_angstrom": {"Ge": [[2.297, 4.016, 0.939], [8.663, 11.531, 12.963], [7.808, 1.178, 3.58], [6.723, 6.291, 13.825], [10.709, 13.835, 3.241], [13.526, 1.689, 1.991], [7.757, 11.645, 4.498], [7.626, 9.002, 6.105], [3.446, 7.338, 12.582], [2.607, 9.266, 9.306]], "Se": [[5.862, 6.834, 2.036], [2.194, 6.593, 0.675], [0.484, 7.755, 4.379], [6.634, 12.055, 2.452], [12.436, 1.234, 4.057], [9.117, 9.709, 4.407], [0.732, 4.64, 8.794], [7.673, 3.445, 4.337], [9.06, 10.673, 10.782], [6.997, 13.227, 12.984], [1.375, 12.617, 11.387], [8.02, 9.81, 0.537], [5.36, 3.473, 4.92], [0.568, 13.662, 1.136], [12.857, 7.042, 2.779], [4.864, 1.938, 13.63], [3.424, 8.42, 7.213], [6.274, 10.953, 6.226], [6.69, 7.96, 9.178], [4.296, 10.655, 10.229], [6.904, 2.913, 12.593], [5.7, 0.152, 3.216], [4.498, 0.356, 10.717], [12.926, 5.38, 11.999], [12.805, 2.102, 10.762], [3.675, 2.983, 8.173], [10.805, 7.148, 5.908], [1.678, 2.829, 12.93], [9.268, 0.986, 1.721], [0.967, 3.451, 2.806], [5.109, 5.727, 12.124], [6.398, 0.86, 7.427], [12.063, 12.72, 9.656], [3.802, 6.154, 7.787], [3.629, 9.216, 3.368], [12.006, 2.614, 0.392], [10.8, 12.514, 13.269], [1.849, 7.618, 10.86], [8.731, 8.501, 8.135], [2.909, 13.212, 7.778], [12.779, 9.84, 11.528], [11.51, 11.656, 2.741], [4.275, 9.287, 13.613], [9.069, 13.659, 5.166], [0.933, 11.558, 4.413], [10.922, 4.691, 8.772], [8.056, 4.328, 0.252], [0.738, 10.426, 8.347], [8.27, 0.984, 12.045], [6.56, 6.992, 5.458], [0.472, 10.048, 1.275], [8.278, 7.943, 13.047], [13.881, 6.753, 8.09], [12.856, 4.336, 5.456], [4.54, 3.373, 1.462], [7.169, 4.442, 8.135], [10.06, 4.821, 2.973]], "Si": [[13.826, 11.377, 10.197], [13.79, 11.911, 2.445], [11.152, 11.432, 11.297], [4.373, 0.836, 8.497], [5.697, 3.008, 7.125], [3.978, 7.971, 1.481], [3.184, 12.627, 9.97], [12.805, 4.247, 10.018], [1.367, 9.594, 3.306], [6.075, 6.387, 7.609], [12.108, 5.719, 7.086], [11.575, 5.786, 4.223], [13.4, 3.243, 12.663]]}}, "structure_relaxed_by_dft": {"cubic_cell_side_angstrom": 13.966, "positions_angstrom": {"Ge": [[2.167, 3.897, 1.764], [8.457, 12.281, 12.396], [8.121, 1.317, 3.665], [6.767, 7.229, 13.521], [10.781, 13.538, 2.969], [0.178, 0.883, 2.117], [7.793, 11.604, 4.491], [7.89, 9.019, 6.142], [3.34, 8.073, 12.483], [2.539, 9.389, 9.148]], "Se": [[5.982, 7.785, 1.736], [2.521, 6.943, 0.442], [0.903, 6.909, 3.93], [6.438, 12.36, 2.731], [12.676, 0.497, 3.986], [9.106, 9.66, 4.197], [0.761, 4.736, 9.161], [8.377, 3.559, 4.3], [8.497, 11.323, 10.229], [6.594, 13.775, 12.681], [0.794, 12.223, 11.255], [7.976, 10.655, 0.149], [5.667, 3.16, 5.142], [0.685, 12.787, 1.046], [12.93, 6.103, 2.819], [5.802, 2.338, 1.024], [3.517, 8.321, 7.258], [6.603, 11.021, 6.446], [7.297, 7.973, 9.294], [4.098, 10.938, 10.036], [6.302, 3.567, 12.995], [5.898, 0.512, 3.874], [3.605, 0.517, 10.972], [12.851, 4.977, 12.487], [13.623, 1.91, 10.993], [3.536, 3.06, 8.109], [10.684, 6.234, 5.971], [2.23, 3.077, 13.364], [9.258, 0.807, 1.639], [2.127, 1.718, 3.023], [5.265, 6.916, 11.692], [6.175, 0.765, 8.153], [11.884, 12.628, 8.766], [4.125, 6.299, 8.268], [3.241, 9.479, 3.298], [12.765, 2.306, 0.799], [10.606, 13.258, 12.305], [1.654, 8.0, 10.853], [9.214, 8.558, 8.045], [2.458, 13.44, 7.839], [11.99, 9.93, 10.974], [11.126, 11.501, 1.873], [3.902, 10.098, 13.557], [9.36, 13.48, 5.014], [13.964, 10.759, 4.317], [11.082, 4.206, 9.146], [8.013, 5.176, 13.631], [0.614, 10.269, 8.036], [7.03, 1.72, 11.452], [6.694, 7.014, 5.679], [13.956, 9.334, 1.107], [8.666, 8.64, 13.108], [13.687, 6.642, 8.233], [13.144, 3.749, 5.885], [4.684, 4.16, 1.922], [7.139, 4.32, 8.466], [10.482, 3.872, 2.993]], "Si": [[13.412, 11.215, 9.734], [13.392, 11.279, 2.164], [10.71, 11.789, 10.538], [3.954, 0.947, 8.758], [5.698, 2.883, 7.348], [3.873, 8.581, 1.313], [2.625, 12.695, 9.99], [12.971, 4.015, 10.423], [0.972, 9.042, 3.149], [6.383, 6.399, 7.864], [12.162, 5.191, 7.359], [11.82, 4.947, 4.454], [0.032, 3.022, 12.983]]}}, "run_times": ["a learned potential's quench at 0.5 K/ps in LAMMPS, 4 melts to a run, 4 runs (400 atoms): 4,113 to 4,238 s each on 4 vCPUs (Intel Xeon).", "a learned potential's quench of 6 small cells in LAMMPS (80 atoms): 258 s on 4 vCPUs (AMD EPYC).", "r²SCAN-D3 relaxation, 6 runs (80 to 82 atoms): 198 to 570 s each on 16 vCPUs (AMD EPYC, Intel Xeon).", "r²SCAN-D3 single point, 6 runs (80 to 82 atoms): 10 to 23 s each on 16 vCPUs (AMD EPYC, Intel Xeon).", "HSE06 single point, 6 runs (80 to 82 atoms): 29 to 65 s each on 16 vCPUs (AMD EPYC, Intel Xeon)."]}